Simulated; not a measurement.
{"property": "local vibrational modes of a defect", "host": "monoclinic ZrO₂", "formula": "ZrO2", "defect": "Si on a site of Zr paired with Ta on a site of Zr", "symbol": "Si_Zr–Ta_Zr", "charge": "+1", "space_group_of_the_host": "P2_1/c", "series": ["Local modes of Si on a site of Zr paired with another defect, in monoclinic ZrO₂", "Local modes of Si_Zr–Ta_Zr in monoclinic ZrO₂, by charge", "Local modes of Si_Zr–Ta_Zr(+1) across hosts"], "method": "Every value is calculated by DFT, and not measured, in the plane-wave PAW program VASP 6.6.1, and is in the meta-GGA r²SCAN unless it's under another method's name. The cell has 72 sites, on the lattice of r²SCAN in our DFT code, with one mean-value k-point, a cutoff of 500 eV and the PAW files O_GW_new, Si, Ta_sv_GW and Zr_sv_GW. Its charge has a uniform background, and its forces no correction for that. Each run began with a rough one in PBEsol, from neutral atoms, whose mismatch in charge can set off a BRMIX warning there. The form and spin that it starts from were the lowest at this charge in HSE06, in a search of many sites, shapes and spins in our DFT code, on an earlier build, in which this charge is stable for some Fermi levels. That leaves out states whose carrier spreads into the host's bands. Such a search misses a lower form in about 4% of cases. r²SCAN relaxed that start, and moved the light atom (Si#1) by ±0.02 Å along three axes. The other force constants began as the perfect supercell's in r²SCAN, with guessed springs for new bonds. Those that a local mode needs were then calculated, by further moves along it, until at least 95% of it lay along calculated moves. That analysis is by our own code. To compare methods, the screened hybrid HSE06 and the GGAs PBEsol and RPBE were each set to relax the defect in that cell, and to move it there along the highest of those modes, up to three (only the highest of a degenerate set), allowing for a small change in their shape. All keep that one lattice. Each method's own would change its values. There is no dispersion term, spin–orbit coupling, temperature or zero-point expansion of the lattice.", "lab_check": "For modes of heavier atoms, r²SCAN passed a check against 45 measured lines in semiconductors, with none in an oxide. It found no mode for one. Its harmonic values of the rest were 2.0% off on average and 9% at worst, and its changes between defects in one host were 8% off, with the right sign in 269 of the 270 that were over 3%. HSE06 was about 2% off, and PBEsol and RPBE 3 to 4% too low. Over both H and heavier atoms, 45 isotope shifts were 4.6% off. Most of the measured lines were read in abstracts, reviews and tables, and no mode in a gap of the host's bands was among them.", "known_error": "In 95 defects in oxides, nitrides and other crystals with wide gaps, a cell of about twice this size changed local modes by 0.5% on average and 2.6% at most, but for one that relaxed otherwise. A 2×2×2 k-mesh changed those of about 120 defects by 0.2% on average and 3% at most. Harder PAW files at 950 eV changed 115 defects' modes by 0.5% on average and 7% at most. Moving every atom changed three defects' by at most 0.2%. A mode near a band's edge can count as local in one cell and not in another, and one can be missed if it's weakly localised, above all in a gap, or if it lies mostly on a displaced neighbour. Under 1,000 cm⁻¹ HSE06's values, which come from its forces, are now and then rough. ", "definitions": "A local mode here lies outside the perfect crystal's phonon bands (over 1% above their top, or in a gap and 2.5% clear of them), and has at least 30% of its kinetic energy on the light atoms and their neighbours. The defect's other atoms may have modes of their own, which are given apart, and only where they were calculated and lie over 2% above the bands. The point group is that of the atoms within about 3 Å of the defect, to 0.05 Å. Modes that it makes degenerate are given as one, at their mean, since the cell's shape and its k-points can split them, and can lower the point group too. Wavenumbers are harmonic unless they're called anharmonic, and are for each element's commonest isotope. Whether a mode shows in infrared absorption or Raman scattering isn't calculated. A light atom's force constants and own wavenumbers are with every other atom held, along its three principal axes, and aren't lines of a spectrum. Its quartiles are those of the wavenumbers among which its kinetic energy along that axis is shared once all atoms move. Inside the host's bands these are rough, since they rest mostly on the perfect crystal's force constants, and are no sharp lines. A small v is a vacancy.", "structure_in_r²SCAN": {"shape": "One Si lies 0.56 Å from a 7-fold site of Zr, with 4 O at 1.64 to 1.71 Å. One Ta lies on a 7-fold site of Zr, with 7 O at 1.95 to 2.21 Å. Those two atoms are 3.86 Å apart.", "point_group": "C1", "atoms_Å": {"Si#1": "0.000 0.000 0.000", "O#2": "-1.272 -0.992 -0.296", "O#3": "-0.564 1.373 0.727", "O#4": "1.048 -0.897 0.968", "O#5": "-0.015 0.576 -1.615", "Ta#6": "2.776 2.667 0.344"}, "largest_force_left_eV/Å": 0.01}, "electrons_in_r²SCAN": {"net_spin_μB": 0, "least_gap_within_one_spin_at_the_k_point_eV": 4.21, "energies_of_other_net_spins_above_it_unrelaxed_eV": {"2 μB": 4.21}}, "top_of_the_host's_phonon_bands_in_r²SCAN": "806 cm⁻¹, from the force constants of a perfect cell of 144 sites. Those lack the long-range field of the longest longitudinal optical waves, which may lie higher, or in a gap. Without that field a gap among the optical bands can also close, and a mode in it then isn't listed.", "local_modes": [{"r²SCAN_wavenumber_cm⁻¹": 941, "degeneracy": 1, "lies": "17% above the host's phonon bands", "motion": "It mainly stretches O#2–Si#1.", "shares_of_its_kinetic_energy": {"O#2": 0.71, "Si#1": 0.2, "O#5": 0.04}, "moves_for_a_longest_of_1": {"Si#1": "0.29 0.24 0.14", "O#2": "-0.75 -0.66 -0.05", "O#5": "0.06 0.13 -0.20"}, "changes_of_bonds_with_those_moves": {"Si#1–O#2": 1.38, "Si#1–O#3": -0.13, "Si#1–O#4": -0.11, "Si#1–O#5": 0.28}, "isotopes_in_r²SCAN": [{"change": "³⁰Si in place of ²⁸Si at Si#1", "wavenumber_cm⁻¹": 935, "shift_cm⁻¹": -5.9}, {"change": "¹⁸O in place of ¹⁶O at O#2", "wavenumber_cm⁻¹": 904, "shift_cm⁻¹": -37.1}], "by_method_cm⁻¹": {"r²SCAN": 941, "HSE06": 941, "PBEsol": 906, "RPBE": 918}, "methods'_range_as_%_of_their_mean": 3.8}, {"r²SCAN_wavenumber_cm⁻¹": 870, "degeneracy": 1, "lies": "8% above the host's phonon bands", "motion": "It mainly stretches O#3–Si#1.", "shares_of_its_kinetic_energy": {"O#3": 0.62, "Si#1": 0.26, "O#5": 0.04}, "moves_for_a_longest_of_1": {"Si#1": "0.15 -0.45 -0.12", "O#2": "-0.06 -0.06 0.02", "O#3": "-0.29 0.79 0.54", "O#4": "-0.03 0.06 -0.02", "O#5": "0.05 0.10 -0.22"}, "changes_of_bonds_with_those_moves": {"Si#1–O#2": -0.1, "Si#1–O#3": 1.47, "Si#1–O#4": -0.32, "Si#1–O#5": 0.27}, "isotopes_in_r²SCAN": [{"change": "³⁰Si in place of ²⁸Si at Si#1", "wavenumber_cm⁻¹": 862, "shift_cm⁻¹": -7.4}, {"change": "¹⁸O in place of ¹⁶O at O#3", "wavenumber_cm⁻¹": 841, "shift_cm⁻¹": -28.7}], "by_method_cm⁻¹": {"r²SCAN": 870, "HSE06": 875, "PBEsol": 837, "RPBE": 843}, "methods'_range_as_%_of_their_mean": 4.4}], "light_atoms_in_r²SCAN": [{"atom": "Si#1", "neighbours_Å": {"O#2": 1.64, "O#3": 1.652, "O#4": 1.685, "O#5": 1.714}, "principal_axes": [{"axis": "0.57 0.57 0.59", "force_constant_eV/Å²": 41.3, "own_wavenumber_cm⁻¹": 634, "quartiles_cm⁻¹": [370, 560, 800]}, {"axis": "-0.47 0.82 -0.33", "force_constant_eV/Å²": 38.1, "own_wavenumber_cm⁻¹": 608, "quartiles_cm⁻¹": [330, 530, 800]}, {"axis": "0.67 0.09 -0.74", "force_constant_eV/Å²": 26.6, "own_wavenumber_cm⁻¹": 508, "quartiles_cm⁻¹": [250, 440, 650]}]}], "bonds_by_method_Å": {"mean from Si#1 to O#2, O#3 and O#4": {"r²SCAN": 1.659, "HSE06": 1.657, "PBEsol": 1.674, "RPBE": 1.673}}, "host_crystal": {"primitive_cell_Å": ["5.1534 0.0000 -0.0098", "0.0000 5.2249 0.0000", "-0.8617 0.0000 5.2606"], "supercell_matrices": {"72 sites": [[-1, 1, 1], [-1, -1, 1], [1, 0, 2]]}}, "run_times": ["r²SCAN relaxation, force constants and local modes, in VASP, in the small cell (72 atoms): 3,320 s on 16 vCPUs (AMD EPYC).", "HSE06 relaxation and displacements, in VASP, in the small cell (72 atoms): 3,314 s on 32 vCPUs (Intel Xeon).", "PBEsol relaxation and displacements, in VASP, in the small cell (72 atoms): 787 s on 16 vCPUs (Intel Xeon).", "RPBE relaxation and displacements, in VASP, in the small cell (72 atoms): 804 s on 16 vCPUs (Intel Xeon).", "r²SCAN single point at another spin, in VASP, in the small cell (72 atoms): 284 s on 16 vCPUs (Intel Xeon)."]}